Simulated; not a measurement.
{"formula": "La3YAl8", "space_group": "R3m", "property": "Bader charges", "method": {"name": "r²SCAN, with Bader's analysis of the density", "program": "our DFT code", "known_error": "In our tests on over 100 crystals, our DFT code's and VASP's mean charges of an element differed by 0.01 e in the median, and by about 0.3 e at most, in perchlorates, where our DFT code's match a calculation with all the electrons."}, "notes": ["A Bader charge is not an oxidation state: in a salt it's usually smaller, and in an alloy it also counts how the atoms share the space.", "Our own script averages the atoms' charges, and gives any maximum of the density on a bond between two like atoms of a non-metal or metalloid to those atoms.", "Electrons between the atoms, as in an electride, count as an atom's unless the density has a maximum there."], "values": {"mean_charges_e": {"La": 1.07, "Y": 1.43, "Al": -0.58}, "mean_basin_volumes_Å3": {"La": 23.4, "Y": 17.6, "Al": 21.8}}, "structure": {"cell": {"a": 5.701, "c": 27.966}, "sites": [["La", "3a", 0, 0, 0], ["La", "3a", 0, 0, 0.1241], ["La", "3a", 0, 0, 0.4981], ["Y", "3a", 0, 0, 0.6239], ["Al", "3a", 0, 0, 0.3112], ["Al", "3a", 0, 0, 0.812], ["Al", "9b", 0.166, 0.834, 0.8964], ["Al", "9b", 0.1673, 0.8327, 0.3932]], "relaxed_in": "r²SCAN", "starting_structure": "a guess, made by putting other elements into a known structure and scaling its cell"}, "ground_state": {"method": "r²SCAN", "program": "our DFT code", "energy_above_hull_meV_per_atom": 13, "magnetic_order": "none"}, "run_times": {"this_property": ["Our DFT code, r²SCAN single point with Bader charges (12 atoms, 392 k-points): 36 s on 4 vCPUs (Intel Xeon)."]}}